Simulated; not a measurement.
{"title": "Ordered monolayers of R–SH (R = 11-aminoundecyl) on bare Pt(111)", "method": "Plane-wave PAW DFT in VASP 6.6.1, at 0 K with no vibrations. rev-vdW-DF2 relaxed the structures, and r²SCAN+rVV10, optB88-vdW and BEEF-vdW are single points on those. The three vdW-DFs use VASP's recommended PAW datasets at 500 eV, and r²SCAN+rVV10 harder ones at 600 eV. The single points have real-space projectors, a dipole correction and on a metal a finer mesh of k-points than the relaxations. Smearing is Gaussian, of 0.15 eV on a metal and otherwise 0.03, and energies are extrapolated to none. At each density, rigid molecules with extended chains were packed from random starts, the learned potential PET-MAD-S with D3 relaxed and varied the best of those, and DFT relaxed the lowest few. The free molecule is the lowest of up to four conformers, with its chain extended.", "known_errors": "This kind of calculation missed our marks against measured monolayers, each of which was compared at its measured density, or else at the one with the lowest energy per molecule. For 33 layers the change of work function was off by 0.5 to 0.6 eV (69 to 87%, by the functional), mostly too negative, which is about as poor as guessing one value. Only 8 of those were measured from a clean face, and there rev-vdW-DF2 was off by 0.4 eV (56%). The tilts of 22 were off by 23° (109%), mostly too large. The thicknesses of 13 were off by 18%, and the densities of 18 by 19%, both mostly too small. The energies are unchecked. A second, harder search of 55 random layers found a packing over 0.1 eV lower for 3 of them, by up to 0.3 eV (16%). It moved their changes of work function, which depend strongly on the packing, by about 0.14 eV (12%) on average, and by up to 1.6 eV. Finer k-points moved 16 layers' energies by at most 0.02 eV (0.3% on average). The layer is a perfect crystal with at most three molecules in its cell, on a flat face. So small a cell can space the heads unevenly, which overstates a layer's crowding. A real layer has disordered chains, domains and pinholes, and may rebuild the face, as thiolates do on Cu, Ag and Au by binding adatoms. The search started from the stated form of the head, with acidic protons free to move, so another form may be lower. No barrier to forming the layer, or to its falling apart, was calculated. The energies leave out the entropy that a gas loses on binding, and any solvent, so they don't by themselves say which density forms. ", "face": {"name": "bare Pt(111)", "made": "The slab was cut from the bulk crystal, with 4 atomic layers. The lowest 2 are held at the bulk's places. It keeps the lattice constants of r²SCAN+rVV10, and was relaxed again in each layer's own cell."}, "molecule": {"formula": "C₁₁H₂₅NS", "smiles": "SCCCCCCCCCCCN", "R": "11-aminoundecyl"}, "equation": "R–SH → RS* + ½ H₂", "notation": "* marks what is on the face, and a negative energy is downhill from the clean face and the gas. A tilt is from the face's normal, and the thickness runs from the clean face's highest atom to each molecule's highest, both other than H, and is averaged over the cell's molecules. The change of work function is that of the vacuum level over the face, against that under the slab.", "layers": [{"molecules_per_nm²": 5.0, "area_per_molecule_Å²": 20.0, "molecules_in_the_cell": 1, "k_points": "10×10", "energy_of_the_equation_per_molecule_eV": {"rev-vdW-DF2": -2.37, "r²SCAN+rVV10": -2.54, "optB88-vdW": -2.69, "BEEF-vdW": -1.62}, "energy_per_area_in_rev-vdW-DF2_eV_per_nm²": -11.8, "change_of_work_function_eV": {"rev-vdW-DF2": -2.84, "r²SCAN+rVV10": -2.83, "optB88-vdW": -2.79, "BEEF-vdW": -2.63}, "work_function_of_the_clean_slab_eV": {"rev-vdW-DF2": 5.98, "r²SCAN+rVV10": 5.84, "optB88-vdW": 5.99, "BEEF-vdW": 5.92}, "tilt_of_each_tail_degrees": [33], "thickness_Å": 14.9, "gauche_bonds_within_the_cell's_tails": 0, "each_molecule's_bonds_to_the_face_Å": ["S–Pt 2.32, S–Pt 2.33"], "packings_relaxed_with_the_potential": 52, "DFT's_other_packings_above_it_eV_per_molecule": [0.0, 0.01]}, {"molecules_per_nm²": 4.28, "area_per_molecule_Å²": 23.4, "molecules_in_the_cell": 2, "k_points": "4×9", "energy_of_the_equation_per_molecule_eV": {"rev-vdW-DF2": -2.49, "r²SCAN+rVV10": -2.67, "optB88-vdW": -2.79, "BEEF-vdW": -1.8}, "energy_per_area_in_rev-vdW-DF2_eV_per_nm²": -10.7, "change_of_work_function_eV": {"rev-vdW-DF2": -2.5, "r²SCAN+rVV10": -2.49, "optB88-vdW": -2.46, "BEEF-vdW": -2.32}, "work_function_of_the_clean_slab_eV": {"rev-vdW-DF2": 5.99, "r²SCAN+rVV10": 5.84, "optB88-vdW": 6.0, "BEEF-vdW": 5.92}, "tilt_of_each_tail_degrees": [41, 40], "thickness_Å": 13.3, "gauche_bonds_within_the_cell's_tails": 0, "each_molecule's_bonds_to_the_face_Å": ["S–Pt 2.32, S–Pt 2.32", "S–Pt 2.31, S–Pt 2.32"], "packings_relaxed_with_the_potential": 80, "DFT's_other_packings_above_it_eV_per_molecule": [0.04, 0.1]}, {"molecules_per_nm²": 3.75, "area_per_molecule_Å²": 26.7, "molecules_in_the_cell": 1, "k_points": "9×9", "energy_of_the_equation_per_molecule_eV": {"rev-vdW-DF2": -2.58, "r²SCAN+rVV10": -2.76, "optB88-vdW": -2.87, "BEEF-vdW": -1.93}, "energy_per_area_in_rev-vdW-DF2_eV_per_nm²": -9.7, "change_of_work_function_eV": {"rev-vdW-DF2": -1.89, "r²SCAN+rVV10": -1.88, "optB88-vdW": -1.86, "BEEF-vdW": -1.73}, "work_function_of_the_clean_slab_eV": {"rev-vdW-DF2": 5.97, "r²SCAN+rVV10": 5.83, "optB88-vdW": 5.98, "BEEF-vdW": 5.91}, "tilt_of_each_tail_degrees": [48], "thickness_Å": 12.1, "gauche_bonds_within_the_cell's_tails": 0, "each_molecule's_bonds_to_the_face_Å": ["S–Pt 2.31, S–Pt 2.32, S–Pt 2.91"], "packings_relaxed_with_the_potential": 62, "DFT's_other_packings_above_it_eV_per_molecule": [0.04, 0.11]}], "between_the_densities": {"molecules_per_nm²_with_the_lowest_energy_per_molecule": {"rev-vdW-DF2": 3.75, "r²SCAN+rVV10": 3.75, "optB88-vdW": 3.75, "BEEF-vdW": 3.75}, "one_density_is_within_0.05_eV_of_the_lowest_in_every_method": true, "energy_of_each_added_molecule_eV": {"from 3.75 to 4.28 per nm²": {"rev-vdW-DF2": -1.9, "r²SCAN+rVV10": -2.1, "optB88-vdW": -2.3, "BEEF-vdW": -0.9}, "from 4.28 to 5.00 per nm²": {"rev-vdW-DF2": -1.6, "r²SCAN+rVV10": -1.8, "optB88-vdW": -2.1, "BEEF-vdW": -0.5}}, "note": "An added molecule's energy is a small difference between two layers, which magnifies their errors several times."}, "structure_of_one_layer": {"molecules_per_nm²": 5.0, "cell_Å": [[-4.163, 2.404, 0.0], [0.0, -4.807, 0.0], [0.0, 0.0, 42.0]], "atoms_Å": ["Pt -1.39 -0.80 1.00 held", "Pt 0.00 -1.60 3.27 held", "Pt -2.83 0.01 5.57", "Pt -1.56 -0.91 7.74", "Pt -2.78 1.60 1.00 held", "Pt -1.39 0.80 3.27 held", "Pt -4.18 2.39 5.54", "Pt -2.96 -3.35 7.98", "Pt 0.00 -3.21 1.00 held", "Pt -2.78 -1.60 3.27 held", "Pt -1.40 -2.46 5.57", "Pt -4.39 -0.90 7.98", "S -3.46 -2.00 9.80", "C -4.72 -2.86 10.84", "C -4.12 -3.23 12.19", "C -5.07 -4.10 13.00", "C -4.54 -4.49 14.38", "C -5.49 -5.41 15.15", "C -4.99 -5.82 16.53", "C -5.96 -6.73 17.27", "C -5.47 -7.16 18.66", "C -6.44 -8.08 19.39", "C -5.96 -8.52 20.77", "C -6.95 -9.43 21.47", "N -6.41 -9.94 22.74", "H -5.05 -3.76 10.30", "H -5.59 -2.18 10.94", "H -3.17 -3.77 12.03", "H -3.86 -2.31 12.76", "H -6.04 -3.58 13.12", "H -5.29 -5.02 12.42", "H -3.56 -5.00 14.28", "H -4.34 -3.58 14.98", "H -6.48 -4.90 15.24", "H -5.68 -6.32 14.54", "H -4.80 -4.91 17.14", "H -4.01 -6.32 16.43", "H -6.15 -7.64 16.66", "H -6.94 -6.23 17.37", "H -4.49 -7.66 18.57", "H -5.29 -6.26 19.28", "H -6.63 -8.98 18.76", "H -7.42 -7.57 19.48", "H -5.76 -7.63 21.40", "H -5.00 -9.06 20.68", "H -7.16 -10.31 20.83", "H -7.92 -8.89 21.60", "H -6.26 -9.16 23.39", "H -7.08 -10.56 23.19"]}, "run_times": ["rev-vdW-DF2 relaxation of a molecule in VASP, with the learned potential PET-MAD-S choosing the steps, 3 runs (38 atoms): 354 to 620 s each on 32 vCPUs (AMD EPYC, Intel Xeon).", "single points of a molecule in VASP, in rev-vdW-DF2, optB88-vdW, BEEF-vdW (38 atoms): 423 s on 32 vCPUs (AMD EPYC).", "single points of a molecule in VASP, in r²SCAN+rVV10 (38 atoms): 360 s on 32 vCPUs (AMD EPYC).", "rev-vdW-DF2 relaxation of a molecule in VASP, with the learned potential PET-MAD-S choosing the steps (2 atoms): 160 s on 8 vCPUs (AMD EPYC).", "single points of a molecule in VASP, in rev-vdW-DF2, optB88-vdW, BEEF-vdW (2 atoms): 206 s on 8 vCPUs (AMD EPYC).", "single points of a molecule in VASP, in r²SCAN+rVV10 (2 atoms): 183 s on 8 vCPUs (AMD EPYC).", "search over packings with the learned potential PET-MAD-S and D3, 2 runs (49 to 53 atoms): 222 to 253 s each on 16 vCPUs (AMD EPYC).", "rev-vdW-DF2 relaxation in VASP, with the learned potential PET-MAD-S choosing the steps, 10 runs (12 to 49 atoms): 759 to 1,853 s each on 16 vCPUs (AMD EPYC, Intel Xeon).", "single points in VASP, in rev-vdW-DF2, optB88-vdW, BEEF-vdW, 5 runs (12 to 49 atoms): 1,531 to 2,462 s each on 16 vCPUs (AMD EPYC, Intel Xeon).", "single points in VASP, in r²SCAN+rVV10, 6 runs (12 to 102 atoms): 2,872 to 6,415 s each on 32 vCPUs (AMD EPYC, Intel Xeon).", "single points in VASP, in rev-vdW-DF2, with spin (49 atoms): 1,359 s on 16 vCPUs (AMD EPYC).", "search over packings with the learned potential PET-MAD-S and D3 (102 atoms): 529 s on 32 vCPUs (AMD EPYC).", "rev-vdW-DF2 relaxation in VASP, with the learned potential PET-MAD-S choosing the steps, 6 runs (53 to 102 atoms): 892 to 5,367 s each on 32 vCPUs (AMD EPYC, Intel Xeon).", "single points in VASP, in rev-vdW-DF2, optB88-vdW, BEEF-vdW, 3 runs (53 to 102 atoms): 1,880 to 3,151 s each on 32 vCPUs (Intel Xeon).", "single points in VASP, in rev-vdW-DF2, with spin, 2 runs (53 to 102 atoms): 1,056 to 1,660 s each on 32 vCPUs (AMD EPYC, Intel Xeon)."]}